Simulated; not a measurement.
{"material": "Pm-3m SrMg(110) on Amm2 BaTiO₃(100)", "family": "metals on semiconductors and insulators", "design": {"substrate": "BaTiO3 Amm2", "film": "SrMg", "fit": 1}, "method": "One abrupt interface between two stoichiometric slabs in vacuum, at 0 K, with the film strained to the substrate. Indices are on the axes of each space group's standard setting. Each crystal was relaxed beforehand in r²SCAN+rVV10 in VASP. The learned potential PET-MAD ranked its faces and endings, and with D3 chose the arrangement, and but for magnetic metals and some other magnets set the film's thinning and inner displacements and each slab's far face, which DFT holds as they are. r²SCAN+rVV10 in our DFT code (PAW, 480 eV, dipole correction) relaxed up to 6 Å on each side of the interface, and the same atoms of each slab alone, for up to three pairs of endings. The values are those of the pair with the highest work of separation less the cost of its two cuts, which is the potential's less what the bare slabs gain in DFT. Band edges are those of the unstrained bulk crystals in HSE06, plus any spin–orbit shift from r²SCAN in VASP, lined up by the atoms' potentials in each slab's middle, and followed to the interface along any field there.", "check_against_measurements": {"summary": "The barriers were compared with published measurements on 249 pairs, whatever face was measured and with a pair's two barriers related by its measured gap, and were 0.45 eV off for electrons and 0.53 for holes (root mean square), with the largest misses on wide gaps. Their differences between two substrates under one metal beat predicting none, though for electrons only narrowly without the gaps of over 5 eV, but those between two metals on one substrate didn't: they were 0.44 eV off against 0.38, though 70% of those measured at 0.2 eV or more had the right sign. The works were compared with those of 62 pairs, mostly from liquid drops on ceramics or glass and then raised by 28% (the median by which the solid metals' calculated surface energies exceed their liquids' measured surface tensions), and were 0.76 J/m² too high on average, most of all on nitrides, SiC and diamond, and their differences were worse than predicting none (1.04 against 0.54 J/m²). The dipole is unchecked. Where two metals' barriers were calculated to differ by 0.65 eV or more, the measured difference was typically a third of that, so a ranking of metals is the calculation's, and may not hold in real contacts. The 25 electron barriers that were calculated at 0.6 eV or less, with 1.5 eV or more for holes, were 0.5 eV too low on average. About a fifth of the library was added after this comparison: most of its magnets, ordered alloys and semimetals, every crystal of over 24 atoms, and those with Pr, Nd or a noble gas. Eleven electron barriers with those metals, seven of them Cr's, were then 0.77 eV off, or 0.43 without Cr on BN, which was 2.2 eV too low. Three more were stopped unfinished.", "properties": {"electron barrier": {"bar": "missed, with an error in a change of substrate of 0.63 eV, against a bar of 0.40 and 1.31 for predicting no change", "least_change_taken_as_resolved": "0.65 eV"}, "hole barrier": {"bar": "missed, with an error in a change of substrate of 0.80 eV, against a bar of 0.40 and 1.71 for predicting no change", "least_change_taken_as_resolved": "0.8 eV"}}, "failed": {"a barrier's change between two metals on one substrate": "an error of 0.44 eV, against a bar of 0.40 and 0.38 for predicting no change", "work of separation": "an error in a change of 1.04 J/m², against a bar of 0.45 and 0.54 for predicting no change"}}, "known_limit": "Against measurements of liquid metals on crystals with a gap, this method's works of separation did worse than predicting no change. They are those of ideal, clean faces, and can be many times the measured ones, above all on diamond, SiC and nitrides.", "warnings": ["Nothing tests how far the two crystals would react in time, or whether this interface could be grown. Other faces, endings or oxygen contents can give very different values."], "caution": "Some of these results are doubtful; see the notes after them.", "substrate": {"formula": "BaTiO3", "space_group": "Amm2", "lattice_lengths_A": [3.972, 5.668, 5.683], "face": "(100)", "cells_in_the_ending": 1, "outer_planes_before_relaxing": "TiO₂, BaO at 2.0 Å", "on_the_relaxed_bare_face": "each element's outermost atom lies at a depth of 0.0 Å for O, 0.1 Å for Ti and 1.9 Å for Ba", "hse06_gap_eV": 3.52, "r2scan_rvv10_gap_without_spin_orbit_coupling_eV": 2.44, "spin_orbit_coupling_included": true, "bare_ionisation_energy_eV": 7.51, "bare_electron_affinity_eV": 3.99}, "film": {"formula": "SrMg", "space_group": "Pm-3m", "lattice_lengths_A": [4.179, 4.179, 4.179], "face": "(110)", "cells_in_the_ending": 1, "outer_planes_before_relaxing": "SrMg, SrMg at 3.0 Å", "on_the_relaxed_bare_face": "each element's outermost atom lies at a depth of 0.0 Å for Sr and 0.2 Å for Mg", "note": "The lattice lengths are the unstrained crystal's, and the bare levels the strained film's.", "bare_work_function_eV": 3.07}, "fit": "2 cells of SrMg(110) on 3 of BaTiO₃(100), with [001] along [011], in 48.3 Å² and 91 atoms; the film is strained by +1.9% and −4.0% in the plane and +1.2% along its normal", "values": {"electron_barrier_eV": 0.11, "hole_barrier_eV": 3.4, "work_of_separation_J_per_m2": 2.13, "shortest_distance_across_A": 2.07, "interface_dipole_eV": -1.04}, "standard_errors": {"electron_barrier_eV": 0.2, "hole_barrier_eV": 0.2, "interface_dipole_eV": 0.2}, "definitions": {"electron_barrier_eV": "The substrate's conduction edge less the Fermi level.", "hole_barrier_eV": "The Fermi level less the substrate's valence edge.", "work_of_separation_J_per_m2": "The energy to part the interface into two relaxed slabs, with the film still strained.", "shortest_distance_across_A": "The shortest distance between an atom of the substrate and one of the film.", "interface_dipole_eV": "How far joining raises the film's levels against the substrate's, from where a common vacuum level puts them.", "standard_errors": "Rough allowances for tied endings, a field in a slab, charge in r²SCAN's bands or a semimetal's gap on the k-mesh. They aren't statistical, and leave out the method's own error."}, "search": ["the learned potential PET-MAD, with D3's dispersion, relaxed 32 placings of 2 pairs of endings, and has a work of separation of 2.19 J/m² for this one", "BaTiO₃ ends, before relaxing and in one cell of its face, in TiO₂, BaO at 2.0 Å", "SrMg ends, before relaxing and in one cell of its face, in SrMg, SrMg at 3.0 Å"], "other_endings": [], "bonding": "shortest distance across 2.07 Å (Mg–O, the film's atom first); contacts within 1.17 times their covalent radii and 0.7 Å of both atoms' shortest: Mg–O 8.3 per nm² at 2.07–2.18 Å, Sr–O 16.6 per nm² at 2.54–2.61 Å, Mg–Ti 2.1 per nm² at 3.45 Å", "structure": {"cell_A": [[4.013, 0.0, 0.0], [0.032, 12.04, 0.0], [0.0, 0.0, 43.2]], "symbols": "Ba O Ti O O Ba O Ti O O Ba O Ti O O Ba O Ti O O Ba O Ti O O Ba O Ti O O Ba O Ti O O Ba O Ti O O Ba O Ti O O Ba O Ti O O Ba O Ti O O Ba O Ti O O Ba O Ti O O Ba O Ti O O Ba O Ti O O Sr Mg Sr Mg Sr Mg Sr Mg Sr Mg Sr Mg Sr Mg Sr Mg", "substrate_atoms": 75, "positions_from_the_learned_potential_A": [[0.04, 12.04, 7.02], [2.07, 2.06, 6.97], [1.98, 1.97, 8.86], [2.05, 0.07, 8.88], [0.07, 2.05, 8.88], [0.01, 0.0, 10.91], [2.07, 2.06, 10.9], [1.97, 1.97, 12.87], [2.06, 0.08, 12.87], [0.09, 2.06, 12.87], [0.01, 0.01, 14.86], [2.07, 2.06, 14.86], [1.97, 1.97, 16.85], [2.06, 0.08, 16.85], [0.09, 2.06, 16.85], [0.01, 0.01, 18.83], [2.07, 2.06, 18.83], [2.04, 2.03, 20.79], [2.04, 0.02, 20.87], [0.04, 2.04, 20.87], [0.03, 0.08, 22.79], [2.06, 2.04, 22.91], [2.02, 2.03, 24.89], [2.07, 11.96, 25.03], [0.06, 2.04, 25.04], [0.02, 4.01, 7.02], [2.08, 6.08, 6.97], [1.99, 5.99, 8.86], [2.06, 4.08, 8.88], [0.08, 6.06, 8.88], [0.02, 4.02, 10.91], [2.08, 6.08, 10.9], [1.98, 5.98, 12.87], [2.07, 4.09, 12.87], [0.1, 6.07, 12.87], [0.02, 4.02, 14.86], [2.08, 6.08, 14.86], [1.98, 5.98, 16.85], [2.07, 4.09, 16.85], [0.1, 6.07, 16.85], [0.02, 4.02, 18.83], [2.08, 6.08, 18.83], [2.04, 6.02, 20.72], [2.05, 4.07, 20.87], [0.06, 6.04, 20.86], [0.04, 4.0, 22.79], [2.06, 6.09, 22.9], [2.06, 6.08, 24.69], [2.06, 4.17, 25.03], [0.05, 6.21, 25.03], [0.03, 8.02, 7.02], [2.09, 10.09, 6.97], [2.01, 10.0, 8.86], [2.07, 8.1, 8.88], [0.09, 10.07, 8.88], [0.03, 8.03, 10.91], [2.09, 10.09, 10.9], [1.99, 9.99, 12.87], [2.08, 8.11, 12.87], [0.11, 10.08, 12.87], [0.03, 8.03, 14.86], [2.09, 10.09, 14.86], [1.99, 9.99, 16.85], [2.08, 8.11, 16.85], [0.11, 10.08, 16.85], [0.03, 8.03, 18.83], [2.09, 10.09, 18.83], [2.06, 10.09, 20.72], [2.06, 8.07, 20.85], [0.07, 10.07, 20.86], [0.06, 8.06, 22.64], [2.07, 10.04, 22.9], [2.07, 10.04, 24.7], [2.06, 8.06, 25.13], [0.06, 9.92, 25.02], [0.07, 8.05, 36.23], [2.08, 11.06, 36.11], [0.07, 11.07, 33.23], [2.08, 8.06, 33.3], [0.07, 8.06, 29.99], [2.08, 11.24, 29.95], [0.06, 11.91, 26.62], [0.06, 8.06, 25.93], [0.05, 2.03, 36.23], [2.06, 5.04, 36.11], [0.06, 5.05, 33.23], [2.06, 2.04, 33.3], [0.05, 2.04, 30.69], [2.06, 4.88, 29.95], [0.04, 4.21, 26.62], [2.05, 2.04, 28.21]], "relaxed_positions_A": [[0.04, 12.04, 7.02], [2.07, 2.06, 6.97], [1.98, 1.97, 8.86], [2.05, 0.07, 8.88], [0.07, 2.05, 8.88], [0.01, 0.0, 10.91], [2.07, 2.06, 10.9], [1.97, 1.97, 12.87], [2.06, 0.08, 12.87], [0.09, 2.06, 12.87], [0.01, 0.01, 14.86], [2.07, 2.06, 14.86], [1.97, 1.97, 16.85], [2.06, 0.08, 16.85], [0.09, 2.06, 16.85], [0.01, 0.01, 18.83], [2.07, 2.06, 18.83], [2.04, 2.04, 20.78], [2.04, 0.03, 20.86], [0.05, 2.04, 20.88], [0.03, 0.07, 22.76], [2.05, 2.04, 22.92], [2.04, 2.04, 24.82], [2.07, 11.99, 25.02], [0.04, 2.04, 25.01], [0.02, 4.01, 7.02], [2.08, 6.08, 6.97], [1.99, 5.99, 8.86], [2.06, 4.08, 8.88], [0.08, 6.06, 8.88], [0.02, 4.02, 10.91], [2.08, 6.08, 10.9], [1.98, 5.98, 12.87], [2.07, 4.09, 12.87], [0.1, 6.07, 12.87], [0.02, 4.02, 14.86], [2.08, 6.08, 14.86], [1.98, 5.98, 16.85], [2.07, 4.09, 16.85], [0.1, 6.07, 16.85], [0.02, 4.02, 18.83], [2.08, 6.08, 18.83], [2.05, 6.03, 20.74], [2.05, 4.06, 20.86], [0.05, 6.05, 20.87], [0.04, 4.01, 22.76], [2.06, 6.08, 22.94], [2.06, 6.09, 24.74], [2.05, 4.13, 25.01], [0.05, 6.22, 25.09], [0.03, 8.02, 7.02], [2.09, 10.09, 6.97], [2.01, 10.0, 8.86], [2.07, 8.1, 8.88], [0.09, 10.07, 8.88], [0.03, 8.03, 10.91], [2.09, 10.09, 10.9], [1.99, 9.99, 12.87], [2.08, 8.11, 12.87], [0.11, 10.08, 12.87], [0.03, 8.03, 14.86], [2.09, 10.09, 14.86], [1.99, 9.99, 16.85], [2.08, 8.11, 16.85], [0.11, 10.08, 16.85], [0.03, 8.03, 18.83], [2.09, 10.09, 18.83], [2.06, 10.08, 20.74], [2.06, 8.06, 20.85], [0.06, 10.08, 20.87], [0.06, 8.06, 22.67], [2.07, 10.05, 22.94], [2.07, 10.03, 24.74], [2.06, 8.06, 25.19], [0.06, 9.9, 25.09], [0.06, 8.06, 36.28], [2.07, 11.07, 36.16], [0.07, 11.08, 33.28], [2.07, 8.07, 33.35], [0.06, 8.07, 30.08], [2.08, 11.26, 29.86], [0.07, 11.98, 26.57], [0.06, 8.06, 26.03], [0.04, 2.04, 36.28], [2.06, 5.05, 36.16], [0.05, 5.06, 33.28], [2.05, 2.05, 33.35], [0.04, 2.05, 30.75], [2.06, 4.87, 29.85], [0.04, 4.14, 26.56], [2.05, 2.04, 28.27]], "largest_force_eV_per_A": 0.008}, "notes_on_the_results": {"warnings": ["The Fermi level has reached r²SCAN's own conduction band, whose carriers hold it back, so the barriers are less sure. The edges are read just behind the relaxed atoms.", "The joined cell has rearranged, moving an atom of Mg in SrMg by 2.4 Å, and another search could end elsewhere.", "The crystals have begun to react or mix, and the values include that. These atoms have lost at least half of their shortest bonds to their own crystal, and are bonded to the other: 1 Mg of SrMg (from Sr to O).", "In the joined cell, through much of the slab of SrMg, some distances between neighbours have changed by about 0.5 Å beyond any strain, so it may no longer have the structure that is named."]}, "run_times": ["structure search with the learned potential PET-MAD and D3 (91 atoms): 271 s on 16 vCPUs (AMD EPYC).", "r²SCAN+rVV10 potentials and edges of a bulk crystal in our DFT code (5 atoms): 17 s on 16 vCPUs (Intel Xeon).", "HSE06 band edges of a bulk crystal in our DFT code (5 atoms): 19 s on 16 vCPUs (Intel Xeon).", "r²SCAN+rVV10 relaxation of a slab in our DFT code, 2 runs (75 to 91 atoms): 44 to 266 s each on 16 vCPUs (AMD EPYC).", "r²SCAN+rVV10 single point of a slab in our DFT code, 2 runs (75 to 91 atoms): 71 to 254 s each on 16 vCPUs (AMD EPYC).", "r²SCAN+rVV10 relaxation of a slab in our DFT code (16 atoms): 30 s on 16 vCPUs (AMD EPYC).", "r²SCAN+rVV10 single point of a slab in our DFT code (16 atoms): 31 s on 16 vCPUs (AMD EPYC)."]}